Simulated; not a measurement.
{"series": "Thermal ALD on tetragonal WSi₂(112) from WF6", "what_changes": "the co-reactant", "about": "These values are gathered from the members' own records, and the series may have further members that aren't given here. A pair of members is compared in the methods that have both. The methods disagree on it if two put it in opposite orders, each by more than any stated margin, and it's otherwise too close to tell if one is within that margin. Signs are counted likewise. A percentage is null where the mean size is within the margin. Agreement between methods doesn't show that they're right.", "quantities": [{"quantity": "the lowest temperature at which the film grows, limited or not, in K", "methods_and_checks": ["Our own mean-field simulations of thermal ALD on one face of the film, every 25 °C from 50 to 650 °C, with rate constants from plane-wave DFT: rev-vdW-DF2's structures and vibrations, and each functional's single points. The model has only the film's own surface and buries free carbon only where a quantity says so, so it can miss the decomposition that ends a real window. It assumes that by-products never return, so that an uphill cycle can run, that a dose of Si or B limits itself, and that just one layer of a compound film can react in a cycle, and mixes freely. It also assumes that H and a co-reactant's own species don't crowd the precursor's, though in DFT's layers they do. Many windows rest on that, so a note gives rev-vdW-DF2's value with shared crowding where it differs. Each cycle has its own list of steps, whose choice can change a carbon-bearing precursor's growth hundreds of times, and decide whether there is any. A full layer can jam, since a step's products need their whole size in it, which can give a false lack of growth. Growth can be very sensitive to those sizes: making one residue 7% smaller cut one cycle's a hundredfold, and giving fragments that differ only in H their own sizes, in place of one, moved some onsets by over 200 K, in several functionals alike. Growth counts as the film's where it's near its composition, the precursor doesn't go on depositing with its residues, and no one foreign solid stays favoured, with over one atom a nm² of its foreign elements on the face, through all the doses (in unlimited growth, the precursor's) of the last cycle, or of most of the last ones where they swing. One usually is after some dose, so a real film may be impure. Growth doesn't count as self-limited where a longer dose of the precursor, or of a co-reactant with Al or Zn, was found to raise the deposit steeply, to several layers. All four functionals put every checked deposition from a halide, a carbonyl or RuO4 too far uphill, by about half of its enthalpy's mean size, so a lack of growth, or etching, may be false even where they agree. This model missed our pass mark against published processes (70% of each outcome right, and temperatures within 50 K, better than guessing their median and 75% in order). So did an earlier version, whose cases guided its changes. It ran at its own doses, on flat faces, and is fitted to no case, but wasn't built blind to any. Growth counted, self-limited or not, at any temperature that the paper tried, unless one foreign solid stayed favoured. The figures are rev-vdW-DF2's. Its new cases are too few for a pass. Of 6 processes that grew the metal, it grew it in 3, but all of those are just old cases with one more dose. In 6 that grew an oxide or a nitride, it grew no metal, but nothing else either. For 7 precursors, its temperatures of decomposition were a mean 219 K from the published ones (42% of the absolute temperature; +162 K with its sign), or 120 K (23%; +40 K) if their carbon can become graphite, against 85 K for guessing their median. Many of the published ones are only upper bounds, and one is disputed. On the old cases, which are no test of the changes, it grew the metal in 19 of the 24 that did (RPBE in 4, and rev-vdW-DF2 in 2 if every adsorbate crowds every other), and wrongly in 3 of the 11 that didn't. It was off by 78 K (16%; +58 K) in 18 lowest reported temperatures of growth, against 47 K for guessing, and by 267 K (50%; +255 K) in 8 of decomposition, or 126 K (24%; +37 K) with graphite, against 86 K. Temperatures outside 50 to 650 °C count as those ends, and without graphite 9 of the 15 precursors didn't decompose below 650 °C. Most of the processes that grew the metal burn the ligands of Ru, Rh or Ir, and none confirms the model's growth from a chloride, or of a silicide or an aluminide. The model also missed our pass mark on published processes for Co, Cu, Ni, Pt, W and four nitrides, with no silicide or aluminide among them. They were listed beforehand, but the model was then changed after runs on closely related cycles, and a few weren't calculated. In rev-vdW-DF2 it grew the metal in 13 of 15 that did (7 if every adsorbate crowds every other, and 4 in RPBE), though two of those were only a Cu precursor's own decomposition. The count stayed at 13 until more of nitrogen's steps were added, which made it 14, but that came after these results had been seen, so the gain is no test. It grew the metal in just 2 of 12 more that had been set aside as poorer tests. It grew a conducting nitride in 2 of 10 that did, and only from 450 °C. Of 28 that gave an oxide, another nitride or nothing, it wrongly grew the conductor in 11 (4 with that crowding), and nothing in 14. With O₂ or O₃ as the only co-reactant, all 12 processes of Co, Cu, Ni and W really gave oxides, but it gave the metal in 7. It was off by a mean 122 K (23% of the absolute temperature; +89 K with its sign) in 11 lowest reported temperatures of growth, most of all on the nitrides, against 79 K for guessing their median. In 11 temperatures of decomposition, many only bounds and none on Cu or Ni, it was off by 264 K (51%; +264 K), or 135 K (26%; +84 K) with graphite, against 66 K. Those figures count as 650 °C the 2 that didn't grow below that, and the 7 that didn't decompose (1 with graphite)."], "members": [{"member": "Si2H6", "note": "With shared crowding, 623 K. In rev-vdW-DF2 at 325 to 400 °C a dose converts or removes nearly all of the main solid in the one layer within reach, so with a deeper reach it might go on. Near or below the simulated amounts of F* and Si*, DFT's layers rebuild the face or react, so their saturation is unsure, and a real face may go on reacting.", "rev-vdW-DF2": 523.0, "r²SCAN+rVV10": 598.0, "optB88-vdW": 548.0, "RPBE": 723.0}, {"member": "Si3H8", "note": "None up to 923 K in RPBE. With shared crowding, 648 K. In rev-vdW-DF2 at 325 to 400 °C a dose converts or removes nearly all of the main solid in the one layer within reach, so with a deeper reach it might go on. Near or below the simulated amounts of F* and Si*, DFT's layers rebuild the face or react, so their saturation is unsure, and a real face may go on reacting.", "rev-vdW-DF2": 548.0, "r²SCAN+rVV10": 623.0, "optB88-vdW": 573.0}, {"member": "SiCl4 and then H2", "note": "None up to 923 K in rev-vdW-DF2, r²SCAN+rVV10, optB88-vdW and RPBE. Near or below the simulated amounts of F*, DFT's layers rebuild the face or react, so their saturation is unsure, and a real face may go on reacting."}, {"member": "SiH2Cl2", "note": "None up to 923 K in r²SCAN+rVV10 and RPBE. With shared crowding, none. Near or below the simulated amounts of Cl* and F*, DFT's layers rebuild the face or react, so their saturation is unsure, and a real face may go on reacting.", "rev-vdW-DF2": 848.0, "optB88-vdW": 873.0}, {"member": "SiH2I2", "note": "None up to 923 K in RPBE. With shared crowding, none. Near or below the simulated amounts of F* and I*, DFT's layers rebuild the face or react, so their saturation is unsure, and a real face may go on reacting.", "rev-vdW-DF2": 723.0, "r²SCAN+rVV10": 798.0, "optB88-vdW": 748.0}, {"member": "SiH3CH3", "note": "With shared crowding, none. At 350 °C rev-vdW-DF2 favours solid SiC after SiH3CH3, by 0.68 eV an atom. The model keeps such atoms on top, for another dose to remove, so a real film may be less pure, or that solid. A functional was run so long at one temperature at most, so growth may start late at others too. In rev-vdW-DF2 at 300 to 400 °C a dose converts or removes nearly all of the main solid in the one layer within reach, so with a deeper reach it might go on. Near or below the simulated amounts of CHC*, F* and Si*, DFT's layers rebuild the face or react, so their saturation is unsure, and a real face may go on reacting.", "rev-vdW-DF2": 598.0, "r²SCAN+rVV10": 648.0, "optB88-vdW": 598.0, "RPBE": 923.0}, {"member": "SiH3Cl", "note": "With shared crowding, 873 K. In rev-vdW-DF2 at 375 to 400 °C a dose converts or removes nearly all of the main solid in the one layer within reach, so with a deeper reach it might go on. Near or below the simulated amounts of Cl* and F*, DFT's layers rebuild the face or react, so their saturation is unsure, and a real face may go on reacting.", "rev-vdW-DF2": 673.0, "r²SCAN+rVV10": 773.0, "optB88-vdW": 698.0, "RPBE": 923.0}, {"member": "SiH3N(CH3)2", "note": "None up to 923 K in RPBE. With shared crowding, 623 K. A functional was run so long at one temperature at most, so growth may start late at others too. In rev-vdW-DF2 at 325 to 400 °C a dose converts or removes nearly all of the main solid in the one layer within reach, so with a deeper reach it might go on. Near or below the simulated amounts of F* and Si*, DFT's layers rebuild the face or react, so their saturation is unsure, and a real face may go on reacting.", "rev-vdW-DF2": 498.0, "r²SCAN+rVV10": 573.0, "optB88-vdW": 523.0}, {"member": "SiH4", "note": "With shared crowding, none. In rev-vdW-DF2 at 300 to 400 °C a dose converts or removes nearly all of the main solid in the one layer within reach, so with a deeper reach it might go on. Near or below the simulated amounts of F* and Si*, DFT's layers rebuild the face or react, so their saturation is unsure, and a real face may go on reacting.", "rev-vdW-DF2": 598.0, "r²SCAN+rVV10": 623.0, "optB88-vdW": 623.0, "RPBE": 898.0}, {"member": "SiH4 and then H2", "note": "With shared crowding, none. At 275 °C in rev-vdW-DF2 the cycles don't settle, but swing, and their mean is given. Such swings need the model's uniform layer, and may not be real. In rev-vdW-DF2 at 300 to 400 °C a dose converts or removes nearly all of the main solid in the one layer within reach, so with a deeper reach it might go on. Near or below the simulated amounts of F* and Si*, DFT's layers rebuild the face or react, so their saturation is unsure, and a real face may go on reacting.", "rev-vdW-DF2": 598.0, "r²SCAN+rVV10": 623.0, "optB88-vdW": 623.0, "RPBE": 898.0}, {"member": "SiHCl3 and then H2", "note": "None up to 923 K in rev-vdW-DF2, r²SCAN+rVV10, optB88-vdW and RPBE. Near or below the simulated amounts of F*, DFT's layers rebuild the face or react, so their saturation is unsure, and a real face may go on reacting."}], "agreement": {"margin": 25.0, "all methods but RPBE": {"on_each_member's_sign": {"agree": 9, "disagree": 0}, "on_each_pair's_order": {"agree": 25, "disagree": 0, "too_close_to_tell": 11}}, "all methods": {"on_each_member's_sign": {"agree": 9, "disagree": 0}, "on_each_pair's_order": {"agree": 22, "disagree": 0, "too_close_to_tell": 14}}, "optB88-vdW against rev-vdW-DF2": {"on_each_member's_sign": {"agree": 9, "disagree": 0}, "on_each_pair's_order": {"agree": 30, "disagree": 0, "too_close_to_tell": 6}, "mean_difference": 22.2, "mean_absolute_difference_as_percent_of_the_mean_size": 3.6, "mean_absolute_difference_in_changes_between_members_as_percent_of_their_mean_size": 4.4}, "r²SCAN+rVV10 against rev-vdW-DF2": {"on_each_member's_sign": {"agree": 8, "disagree": 0}, "on_each_pair's_order": {"agree": 17, "disagree": 0, "too_close_to_tell": 11}, "mean_difference": 62.5, "mean_absolute_difference_as_percent_of_the_mean_size": 10.5, "mean_absolute_difference_in_changes_between_members_as_percent_of_their_mean_size": 34.3}, "RPBE against rev-vdW-DF2": {"on_each_member's_sign": {"agree": 5, "disagree": 0}, "on_each_pair's_order": {"agree": 4, "disagree": 0, "too_close_to_tell": 6}, "mean_difference": 275.0, "mean_absolute_difference_as_percent_of_the_mean_size": 46.0}}}, {"quantity": "the width of the film's window of self-limited growth up to 400 °C, in K (25 for each temperature in it)", "methods_and_checks": ["Our own mean-field simulations of thermal ALD on one face of the film, every 25 °C from 50 to 650 °C, with rate constants from plane-wave DFT: rev-vdW-DF2's structures and vibrations, and each functional's single points. The model has only the film's own surface and buries free carbon only where a quantity says so, so it can miss the decomposition that ends a real window. It assumes that by-products never return, so that an uphill cycle can run, that a dose of Si or B limits itself, and that just one layer of a compound film can react in a cycle, and mixes freely. It also assumes that H and a co-reactant's own species don't crowd the precursor's, though in DFT's layers they do. Many windows rest on that, so a note gives rev-vdW-DF2's value with shared crowding where it differs. Each cycle has its own list of steps, whose choice can change a carbon-bearing precursor's growth hundreds of times, and decide whether there is any. A full layer can jam, since a step's products need their whole size in it, which can give a false lack of growth. Growth can be very sensitive to those sizes: making one residue 7% smaller cut one cycle's a hundredfold, and giving fragments that differ only in H their own sizes, in place of one, moved some onsets by over 200 K, in several functionals alike. Growth counts as the film's where it's near its composition, the precursor doesn't go on depositing with its residues, and no one foreign solid stays favoured, with over one atom a nm² of its foreign elements on the face, through all the doses (in unlimited growth, the precursor's) of the last cycle, or of most of the last ones where they swing. One usually is after some dose, so a real film may be impure. Growth doesn't count as self-limited where a longer dose of the precursor, or of a co-reactant with Al or Zn, was found to raise the deposit steeply, to several layers. All four functionals put every checked deposition from a halide, a carbonyl or RuO4 too far uphill, by about half of its enthalpy's mean size, so a lack of growth, or etching, may be false even where they agree. This model missed our pass mark against published processes (70% of each outcome right, and temperatures within 50 K, better than guessing their median and 75% in order). So did an earlier version, whose cases guided its changes. It ran at its own doses, on flat faces, and is fitted to no case, but wasn't built blind to any. Growth counted, self-limited or not, at any temperature that the paper tried, unless one foreign solid stayed favoured. The figures are rev-vdW-DF2's. Its new cases are too few for a pass. Of 6 processes that grew the metal, it grew it in 3, but all of those are just old cases with one more dose. In 6 that grew an oxide or a nitride, it grew no metal, but nothing else either. For 7 precursors, its temperatures of decomposition were a mean 219 K from the published ones (42% of the absolute temperature; +162 K with its sign), or 120 K (23%; +40 K) if their carbon can become graphite, against 85 K for guessing their median. Many of the published ones are only upper bounds, and one is disputed. On the old cases, which are no test of the changes, it grew the metal in 19 of the 24 that did (RPBE in 4, and rev-vdW-DF2 in 2 if every adsorbate crowds every other), and wrongly in 3 of the 11 that didn't. It was off by 78 K (16%; +58 K) in 18 lowest reported temperatures of growth, against 47 K for guessing, and by 267 K (50%; +255 K) in 8 of decomposition, or 126 K (24%; +37 K) with graphite, against 86 K. Temperatures outside 50 to 650 °C count as those ends, and without graphite 9 of the 15 precursors didn't decompose below 650 °C. Most of the processes that grew the metal burn the ligands of Ru, Rh or Ir, and none confirms the model's growth from a chloride, or of a silicide or an aluminide. The model also missed our pass mark on published processes for Co, Cu, Ni, Pt, W and four nitrides, with no silicide or aluminide among them. They were listed beforehand, but the model was then changed after runs on closely related cycles, and a few weren't calculated. In rev-vdW-DF2 it grew the metal in 13 of 15 that did (7 if every adsorbate crowds every other, and 4 in RPBE), though two of those were only a Cu precursor's own decomposition. The count stayed at 13 until more of nitrogen's steps were added, which made it 14, but that came after these results had been seen, so the gain is no test. It grew the metal in just 2 of 12 more that had been set aside as poorer tests. It grew a conducting nitride in 2 of 10 that did, and only from 450 °C. Of 28 that gave an oxide, another nitride or nothing, it wrongly grew the conductor in 11 (4 with that crowding), and nothing in 14. With O₂ or O₃ as the only co-reactant, all 12 processes of Co, Cu, Ni and W really gave oxides, but it gave the metal in 7. It was off by a mean 122 K (23% of the absolute temperature; +89 K with its sign) in 11 lowest reported temperatures of growth, most of all on the nitrides, against 79 K for guessing their median. In 11 temperatures of decomposition, many only bounds and none on Cu or Ni, it was off by 264 K (51%; +264 K), or 135 K (26%; +84 K) with graphite, against 66 K. Those figures count as 650 °C the 2 that didn't grow below that, and the 7 that didn't decompose (1 with graphite)."], "members": [{"member": "Si2H6", "note": "With shared crowding, 50 K. In rev-vdW-DF2 at 325 to 400 °C a dose converts or removes nearly all of the main solid in the one layer within reach, so with a deeper reach it might go on. Near or below the simulated amounts of F* and Si*, DFT's layers rebuild the face or react, so their saturation is unsure, and a real face may go on reacting.", "RPBE": 0.0}, {"member": "Si3H8", "note": "With shared crowding, 25 K. In rev-vdW-DF2 at 325 to 400 °C a dose converts or removes nearly all of the main solid in the one layer within reach, so with a deeper reach it might go on. Near or below the simulated amounts of F* and Si*, DFT's layers rebuild the face or react, so their saturation is unsure, and a real face may go on reacting.", "RPBE": 0.0}, {"member": "SiCl4 and then H2", "note": "Near or below the simulated amounts of F*, DFT's layers rebuild the face or react, so their saturation is unsure, and a real face may go on reacting.", "rev-vdW-DF2": 0.0, "r²SCAN+rVV10": 0.0, "optB88-vdW": 0.0, "RPBE": 0.0}, {"member": "SiH2Cl2", "note": "Near or below the simulated amounts of Cl* and F*, DFT's layers rebuild the face or react, so their saturation is unsure, and a real face may go on reacting.", "rev-vdW-DF2": 0.0, "r²SCAN+rVV10": 0.0, "optB88-vdW": 0.0, "RPBE": 0.0}, {"member": "SiH2I2", "note": "Near or below the simulated amounts of F* and I*, DFT's layers rebuild the face or react, so their saturation is unsure, and a real face may go on reacting.", "rev-vdW-DF2": 0.0, "r²SCAN+rVV10": 0.0, "optB88-vdW": 0.0, "RPBE": 0.0}, {"member": "SiH3CH3", "note": "With shared crowding, 0 K. At 350 °C rev-vdW-DF2 favours solid SiC after SiH3CH3, by 0.68 eV an atom. The model keeps such atoms on top, for another dose to remove, so a real film may be less pure, or that solid. A functional was run so long at one temperature at most, so growth may start late at others too. In rev-vdW-DF2 at 300 to 400 °C a dose converts or removes nearly all of the main solid in the one layer within reach, so with a deeper reach it might go on. Near or below the simulated amounts of CHC*, F* and Si*, DFT's layers rebuild the face or react, so their saturation is unsure, and a real face may go on reacting.", "r²SCAN+rVV10": 50.0, "RPBE": 0.0}, {"member": "SiH3Cl", "note": "With shared crowding, 0 K. In rev-vdW-DF2 at 375 to 400 °C a dose converts or removes nearly all of the main solid in the one layer within reach, so with a deeper reach it might go on. Near or below the simulated amounts of Cl* and F*, DFT's layers rebuild the face or react, so their saturation is unsure, and a real face may go on reacting.", "rev-vdW-DF2": 25.0, "r²SCAN+rVV10": 0.0, "optB88-vdW": 0.0, "RPBE": 0.0}, {"member": "SiH3N(CH3)2", "note": "With shared crowding, 50 K. A functional was run so long at one temperature at most, so growth may start late at others too. In rev-vdW-DF2 at 325 to 400 °C a dose converts or removes nearly all of the main solid in the one layer within reach, so with a deeper reach it might go on. Near or below the simulated amounts of F* and Si*, DFT's layers rebuild the face or react, so their saturation is unsure, and a real face may go on reacting.", "RPBE": 0.0}, {"member": "SiH4", "note": "With shared crowding, 0 K. In rev-vdW-DF2 at 300 to 400 °C a dose converts or removes nearly all of the main solid in the one layer within reach, so with a deeper reach it might go on. Near or below the simulated amounts of F* and Si*, DFT's layers rebuild the face or react, so their saturation is unsure, and a real face may go on reacting.", "RPBE": 0.0}, {"member": "SiH4 and then H2", "note": "With shared crowding, 0 K. At 275 °C in rev-vdW-DF2 the cycles don't settle, but swing, and their mean is given. Such swings need the model's uniform layer, and may not be real. In rev-vdW-DF2 at 300 to 400 °C a dose converts or removes nearly all of the main solid in the one layer within reach, so with a deeper reach it might go on. Near or below the simulated amounts of F* and Si*, DFT's layers rebuild the face or react, so their saturation is unsure, and a real face may go on reacting.", "RPBE": 0.0}, {"member": "SiHCl3 and then H2", "note": "Near or below the simulated amounts of F*, DFT's layers rebuild the face or react, so their saturation is unsure, and a real face may go on reacting.", "rev-vdW-DF2": 0.0, "r²SCAN+rVV10": 0.0, "optB88-vdW": 0.0, "RPBE": 0.0}]}]}